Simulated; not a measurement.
{"formula": "Ga2AlSb3", "space_group": "I-4m2", "property": "Seebeck coefficient against doping and temperature", "of": {"carriers": "electrons"}, "method": {"name": "Boltzmann equation at a constant relaxation time, on HSE06's bands with spin–orbit coupling, as our own script fitted them to its levels and r²SCAN's", "program": "The DFT code and BoltzTraP2 26.3.1", "known_error": "In our tests on 16 doped crystals with gaps under 1 eV in r²SCAN, it missed 66 measured coefficients by 20 μV/K in the median, and nine in ten by under 70. Our checks add no k-points between the lines that a note describes, so a value can occasionally be off by several times what they show, above all where many bands cross near an edge, as in a supercell."}, "notes": ["Each mass is that of one parabolic band with as many electrons and the same conductivity or Seebeck coefficient.", "The values without an axis are for grains of all orientations side by side.", "While one sign of carrier conducts, the coefficient depends on how the relaxation time changes with energy, and not on its length. The second set of values has scattering in proportion to the density of states, which in doped crystals missed measurements by more, nearly always falling short, and sometimes had the wrong sign.", "Doping only moves the Fermi level in the static crystal's bands, which is crude at 10²¹ per cm³. Phonon drag and polarons are left out, and whether the crystal can be so doped or so heated isn't calculated.", "The remaining notes are on the crystal's structure and ground state.", "Without spin–orbit coupling, a narrow gap in r²SCAN+rVV10 of a compound of Sb, Te, Hg or Tl can be too wide as well as too narrow.", "With spin–orbit coupling a gap in r²SCAN+rVV10 is usually too narrow, so it needn't be nearer the real one than the gap without."], "caution": "Some of these results are doubtful; see the notes after them.", "values": {"net_doping_per_cm3": [1e+18, 1e+19, 1e+20, 1e+21], "seebeck_coefficient_microvolt_per_K": {"300 K": [-392, -251, -102, -31], "600 K": [-542, -348, -167, -62], "900 K": [-597, -408, -220, -93]}, "seebeck_coefficient_with_scattering_by_density_of_states_microvolt_per_K": {"300 K": [null, null, -68, -1], "600 K": [-349, null, null, 1], "900 K": [-445, -260, null, -12]}, "seebeck_coefficient_by_axis_microvolt_per_K": {"a": {"300 K": [-396, -253, -103, -31], "600 K": [-544, -350, -168, -63], "900 K": [-599, -410, -222, -94]}, "c": {"300 K": [null, -245, -101, -31], "600 K": [-537, -344, -164, -60], "900 K": [-591, -404, -217, -89]}}, "conductivity_over_relaxation_time_1e18_per_ohm_m_s": {"300 K": [0.21, 1.9, 16, 110], "600 K": [0.17, 1.6, 15, 100], "900 K": [0.15, 1.5, 14, 99]}, "conductivity_over_relaxation_time_by_axis_1e18_per_ohm_m_s": {"a": {"300 K": [0.23, 2.0, 18, 120], "600 K": [0.18, 1.8, 17, 120], "900 K": [0.16, 1.6, 15, 110]}, "c": {"300 K": [null, 1.5, 13, 82], "600 K": [0.14, 1.3, 12, 79], "900 K": [0.12, 1.2, 11, 75]}}, "undoped_seebeck_coefficient_microvolt_per_K": {"600 K": -380, "900 K": -265}, "undoped_seebeck_coefficient_with_scattering_by_density_of_states_microvolt_per_K": {"600 K": null, "900 K": null}, "undoped_seebeck_coefficient_by_axis_microvolt_per_K": {"a": {"600 K": -424, "900 K": -300}, "c": {"600 K": -275, "900 K": -180}}, "undoped_conductivity_over_relaxation_time_1e18_per_ohm_m_s": {"600 K": 0.00044, "900 K": 0.022}, "undoped_conductivity_over_relaxation_time_by_axis_1e18_per_ohm_m_s": {"a": {"600 K": 0.00047, "900 K": 0.023}, "c": {"600 K": 0.00038, "900 K": 0.019}}, "undoped_carriers_of_each_sign_per_cm3": {"600 K": 1800000000000000.0, "900 K": 9.7e+16}, "fermi_level_above_the_conduction_band_bottom_eV": {"300 K": [-0.01, 0.06, 0.15, 0.43], "600 K": [-0.14, -0.02, 0.13, 0.42], "900 K": [-0.29, -0.11, 0.09, 0.4]}, "conductivity_mass_in_electron_masses": {"300 K": [0.13, 0.15, 0.17, 0.26], "600 K": [0.17, 0.17, 0.18, 0.27], "900 K": [0.19, 0.19, 0.2, 0.29]}, "seebeck_mass_in_electron_masses": {"300 K": [null, 0.68, 0.8, 1.0], "600 K": [0.73, 0.75, 0.77, 1.1], "900 K": [0.79, 0.8, 0.82, 1.1]}, "highest_power_factor_over_relaxation_time_1e10_W_per_m_K2_s": {"300 K": 19, "600 K": 43, "900 K": 85}, "doping_at_that_power_factor_per_cm3": {"300 K": 5e+19, "600 K": 1e+20, "900 K": 1e+21}, "seebeck_coefficient_at_that_power_factor_microvolt_per_K": {"300 K": -144, "600 K": -153, "900 K": -93}, "with_a_coefficient_of_at_least_100_microvolt_per_K": {"highest_power_factor_over_relaxation_time_1e10_W_per_m_K2_s": {"900 K": 84}, "doping_at_that_power_factor_per_cm3": {"900 K": 8e+20}, "seebeck_coefficient_at_that_power_factor_microvolt_per_K": {"900 K": -101}}, "gap_of_these_bands_eV": 0.96}, "structure": {"cell": {"a": 4.329, "c": 18.37}, "sites": [["Ga", "4e", 0, 0, 0.3328], ["Al", "2a", 0, 0, 0], ["Sb", "2c", 0, 0.5, 0.25], ["Sb", "4f", 0, 0.5, 0.584]], "relaxed_in": "r²SCAN+rVV10", "starting_structure": "a guess, made by putting other elements into another crystal's structure, and relaxing or resizing it with learned potentials"}, "ground_state": {"method": "r²SCAN+rVV10", "program": "dft", "energy_above_hull_meV_per_atom": 3, "magnetic_order": "none"}, "notes_on_the_results": {"notes": ["The bands are r²SCAN's, corrected by a fit to HSE06's own levels at 54 k-points. Near the edges the fit misses a point that is left out of it by about 4 meV, on average.", "The bands have a gap of 0.96 eV, against a gap of 0.64 eV in r²SCAN with spin–orbit coupling. HSE06 was made self-consistent on a thin k-mesh, which can widen a narrow gap by about 0.05 eV.", "Within 0.3 eV of their bottom, the conduction bands have minima at Γ (one valley), at a point near k = (0.37, 0, 0.99) (4 valleys, with one spin, 0.06 eV higher), at a point near k = (0.35, 0, 0.99) (4 valleys, with one spin, 0.09 eV higher) and at the zone-boundary point k = (0.5, 0, 0.5) (4 valleys, with one spin, 0.10 eV higher). Here k is in the reciprocal axes of the conventional cell. Valleys with a barrier of under 15 meV between them count as one. Where the coupling parts the spins, a valley that is named for a point may lie beside it. Where two bands cross, the interpolation can make the crossing look like a valley.", "The sums count the calculated bands' states within 1.2 eV of the band edges, with BoltzTraP2's limit on the Fermi function's argument (fd._FD_XMAX) set to 60. For the second set, our script finds the mean squared velocity at each energy in bins of 0.005 meV, on up to eight randomly shifted k-meshes.", "BoltzTraP2 interpolated the bands from 902 k-points that symmetry leaves distinct, and misses further points near the edges by about 1 meV. The crystal's lattice planes lie up to 9.2 Å apart, so each k-point near a band edge was put on a line of 12 across the zone, at right angles to those planes. As a check, the sums were repeated with lines of half as many, and with a Fourier series that is smoother from one line to the next, each time with other random shifts. That changes the given tables of Seebeck coefficients and conductivities by 5% or less, with a coefficient's size taken as at least 86 μV/K and at most 500. Any that it changes by over 5%, or doesn't give, is null, as is an axis's coefficient wherever its conductivity is. So is any mass or power factor that rests on one, or itself changes by over 10%, or whose best doping isn't settled.", "The undoped values hang on the gap, and the coefficient above all on the assumption that electrons and holes have the same relaxation time. At 600 and 900 K they hold only for a perfect crystal, since a real one's defects can outnumber so few carriers. At 300 K so few carriers cross the gap that they aren't given.", "The highest power factor is sought among the dopings of 10¹⁷ to 10²¹ per cm³ that give the coefficient the carriers' own sign, and leave the Fermi level within 0.5 eV of the gap. At 900 K it is still rising at one of those limits. At 900 K its coefficient is under 100 μV/K in size, so the carriers' own conduction of heat would leave a poor thermoelectric."]}, "run_times": {"this_property": ["r²SCAN single point, 2 runs (6 atoms): 6 s (64 k-points) and 9 s (243 k-points) on 4 vCPUs (AMD EPYC).", "r²SCAN single point with band energies, 2 runs (6 atoms, 147 k-points): 8 s (bands at 12 k-points) and 14 s (bands at 92 k-points) on 4 vCPUs (AMD EPYC).", "r²SCAN+SOC single point with band energies, 8 runs (6 atoms, 100 k-points): from 13 s (bands at 30 k-points) to 73 s (bands at 153 k-points) on 16 vCPUs, summing to 4.7 min.", "r²SCAN+SOC single point with band energies, 3 runs (6 atoms, 100 k-points): from 15 s (bands at 6 k-points) to 18 s (bands at 10 k-points) on 4 vCPUs (AMD EPYC), summing to 51 s.", "Gaussian-process model of a hybrid's correction to the bands, 3 runs: 1 to 2 s each on 4 vCPUs, summing to 5 s.", "HSE06+SOC single point with band energies, 2 runs (6 atoms, 25 k-points, light settings): 2.2 min (bands at 20 k-points) and 3.2 min (bands at 28 k-points) on 16 vCPUs (AMD EPYC).", "BoltzTraP2, band interpolation and Boltzmann transport, 3 runs (6 atoms, 14 bands): from 23 s to 56 s (both of those: 902 irreducible k-points) on 4 vCPUs (AMD EPYC), summing to 2.1 min.", "BoltzTraP2, band interpolation and search for valleys (6 atoms, 14 bands, 297 irreducible k-points): 11 s on 4 vCPUs (AMD EPYC).", "Together these used 3.0 vCPU-hours."]}}